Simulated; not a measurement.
{"formula": "Li7CrN4", "space_group": "P4_2/nmc", "property": "magnetic ground state among collinear orders", "method": {"name": "r²SCAN", "program": "dft", "known_error": "On insulators without a U in our tests, it told rightly whether a magnet has a net moment or is an antiferromagnet in 124 of 135, missed measured ordered moments by 0.4 μB on average, and gave an order to 9 of 22 that really have none. Its competing phases and elements may have used any of our builds. Put on one zero, their energies agreed within 0.13 meV per atom in nine of ten, but about one magnetic run in fifty ended in another state."}, "notes": ["The moments are spins alone, and a site's is that within a sphere whose radius is about 0.4 of its atom's shortest bond."], "caution": "Some of these results are doubtful; see the notes after them.", "values": {"magnetic_order": "antiferromagnetic", "kind_of_order_is_decided_in_this_method": true, "net_moment_μB_per_formula_unit": 0.0, "site_moments_μB": {"Cr": [0.76, -0.76]}, "list_of_orders": [{"order": "the ground state's order (spins opposed in none of the Cr–Cr pairs at 4.80 Å, all at 5.30 Å and none at 6.69 Å)", "energy_meV_per_magnetic_atom": -4.9}, {"order": "spins opposed in none of the Cr–Cr pairs at 4.80 Å, half at 5.30 Å and all at 6.69 Å", "energy_meV_per_magnetic_atom": -3.6}, {"order": "spins opposed in all of the Cr–Cr pairs at 4.80 Å, half at 5.30 Å and all at 6.69 Å", "energy_meV_per_magnetic_atom": -3.6}, {"order": "spins opposed in all of the Cr–Cr pairs at 4.80 Å, half at 5.30 Å and half at 6.69 Å", "energy_meV_per_magnetic_atom": -3.0}, {"order": "parallel spins", "energy_meV_per_magnetic_atom": 0}]}, "structure": {"origin_choice": 2, "cell": {"a": 6.687, "c": 4.804}, "sites": [["Li", "2a", 0.75, 0.25, 0.75], ["Li", "4d", 0.25, 0.25, 0.1599], ["Li", "8f", 0.0128, 0.9872, 0.25], ["Cr", "2b", 0.75, 0.25, 0.25], ["N", "8g", 0.25, 0.524, 0.9571]], "relaxed_in": "r²SCAN", "starting_structure": "a guess, made by putting other elements into another crystal's structure, and relaxing or resizing it with learned potentials"}, "ground_state": {"method": "r²SCAN", "program": "dft", "energy_above_hull_meV_per_atom": 0}, "notes_on_the_results": {"notes": ["By their coarse meshes of k-points, the list's energies can be several meV off.", "Spins are parallel out to 4.80 Å, and opposed in all of the Cr–Cr pairs at 5.30 Å and in none at 6.69 Å. The spins form alternating (100) layers, 3.3 Å apart.", "This is the lowest state found from 13 collinear starts. The list's distances and energies, per Cr, are from rougher runs with fewer k-points, on the structure relaxed from parallel spins. With the full k-points, and relaxed only where that promised a gain, this state lies 5.0 meV per Cr below parallel spins. Relaxing this order promised next to no gain, so its structure is the one to which the parallel start relaxed. The list leaves out further states, from −2.9 up.", "Calculated moments can open a gap as narrow as this crystal's in one that is really a metal, as r²SCAN's do in TaSe₂, though a real gap may also be wider."]}}